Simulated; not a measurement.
{"series": "Pairs of Cl on a site of O with a defect on a site of Ga in β-Ga2O3, at the charge +2", "what_changes": "the partner", "about": "These values are gathered from the members' own records, and the series may have further members that aren't given here. A pair of members is compared in the methods that have both. The methods disagree on it if two put it in opposite orders, each by more than any stated margin, and it's otherwise too close to tell if one is within that margin. Signs are counted likewise. A percentage is null where the mean size is within the margin. Agreement between methods doesn't show that they're right.", "quantities": [{"quantity": "the relaxation volume with the Fermi level tied to the conduction band's edge, in Å³", "methods_and_checks": ["Plane-wave PAW DFT, from supercells' stresses, with each method on its own lattice. Against measurements, and as a share of their mean size, HSE06 missed the volumes of 12 dopants in Si, Ge, GaAs and diamond by 20% on average, the pressure shifts of 16 levels in Si, Ge, GaAs and InP by 19%, and the traceless dipoles of 6 defects in Si and diamond by 26%, with every clear sign right. Most of those levels' shifts are largely the band's own. No other host was checked, and so no oxide or nitride."], "members": [{"member": "Be on a site of Ga", "HSE06": 18.0, "DD-r²SCAN": 17.4, "r²SCAN": 17.2}, {"member": "Ca on a site of Ga", "HSE06": 35.0, "DD-r²SCAN": 34.0, "r²SCAN": 33.6, "HSEsol": 33.2}, {"member": "Zn on a site of Ga", "HSE06": 27.4, "DD-r²SCAN": 26.2, "r²SCAN": 26.2, "HSEsol": 25.7}], "agreement": {"margin": 0.7, "all methods": {"on_each_member's_sign": {"agree": 3, "disagree": 0}, "on_each_pair's_order": {"agree": 3, "disagree": 0}}, "DD-r²SCAN against HSE06": {"on_each_member's_sign": {"agree": 3, "disagree": 0}, "on_each_pair's_order": {"agree": 3, "disagree": 0}, "mean_difference": -0.933, "mean_absolute_difference_as_percent_of_the_mean_size": 3.5, "mean_absolute_difference_in_changes_between_members_as_percent_of_their_mean_size": 3.5}, "r²SCAN against HSE06": {"on_each_member's_sign": {"agree": 3, "disagree": 0}, "on_each_pair's_order": {"agree": 3, "disagree": 0}, "mean_difference": -1.13, "mean_absolute_difference_as_percent_of_the_mean_size": 4.2, "mean_absolute_difference_in_changes_between_members_as_percent_of_their_mean_size": 3.5}, "HSEsol against HSE06": {"on_each_member's_sign": {"agree": 2, "disagree": 0}, "on_each_pair's_order": {"agree": 1, "disagree": 0}, "mean_difference": -1.75, "mean_absolute_difference_as_percent_of_the_mean_size": 5.6, "mean_absolute_difference_in_changes_between_members_as_percent_of_their_mean_size": 1.3}}}]}